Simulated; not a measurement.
{"formula": "LaRhPdIn2", "space_group": "P4/nmm", "property": "orbital make-up of the electronic states", "method": {"name": "r²SCAN, with Löwdin's projections of the states", "program": "our DFT code", "known_error": "In our tests on 61 crystals, our DFT code and VASP agreed within 0.05 eV on a centre and 1 point on a share nine times in ten, but another choice of orbitals often changes a share by 10 to 60% of itself, and typically moves a centre by 0.1 eV, or by 0.3 for an early metal's d and 0.7 for a metal's p."}, "notes": ["Our DFT code projects the states on free atoms' orbitals, made orthogonal by Löwdin's method, and our own script averages over energy, so counts and shares are approximate.", "A shell's centre is the mean energy of the middle 80% of its filled states, over all its element's atoms, and its marks are the means around their 10% and 90% points. Its count includes its share of the bonds, so a formally empty shell has one too.", "Energies are from the Fermi level, and states are counted down to −12 eV, or −17 for La 5d, In 5s and In 5p. A shell may have gaps between its marks, so its centre is a mean and needn't be a level. Weight in a distant band can pull a mark far out, and the centre too.", "Densities of states are of both spins, and are converged to about 5%, except beside narrow peaks and in dips. Those at the Fermi level are averaged over about 0.1 eV, so beside a steep edge they take in its tail.", "The rest of the states lies in shells that aren't named, such as most elements' outer s, or in no orbital, as between the atoms. Most metals' empty p shells aren't projected on, so their neighbours' counts and shares take in part of that weight.", "The d shell of La is wide enough to take in part of the neighbours' states, so its weight in the filled states and at the Fermi level can be too high.", "The f shell of La is empty in the free atom, so its count is mixed in from other states, and its weight in the filled states and at the Fermi level depends much on the projection.", "These states are calculated without spin–orbit coupling, which would split In 5p."], "structure": {"origin_choice": 2, "cell": {"a": 4.594, "c": 10.641}, "sites": [["La", "2c", 0.25, 0.25, 0.2292], ["Pd", "2c", 0.25, 0.25, 0.6326], ["Rh", "2a", 0.75, 0.25, 0], ["In", "2b", 0.75, 0.25, 0.5], ["In", "2c", 0.25, 0.25, 0.8777]], "relaxed_in": "r²SCAN", "starting_structure": "a guess, made by putting other elements into a known structure and scaling its cell"}, "values": {"filled_shells": {"La 5d": {"electrons_per_atom": 1.9, "centre_eV": -2.34, "lower_mark_eV": -5.9, "upper_mark_eV": -0.3}, "La 4f": {"electrons_per_atom": 0.2, "centre_eV": -1.64, "lower_mark_eV": -3.9, "upper_mark_eV": -0.2}, "Pd 4d": {"electrons_per_atom": 9.3, "centre_eV": -3.21, "lower_mark_eV": -4.2, "upper_mark_eV": -2.2}, "Rh 4d": {"electrons_per_atom": 8.4, "centre_eV": -2.29, "lower_mark_eV": -3.7, "upper_mark_eV": -1.3}, "In 5s": {"electrons_per_atom": 1.1, "centre_eV": -5.92, "lower_mark_eV": -7.6, "upper_mark_eV": -1.7}, "In 5p": {"electrons_per_atom": 2.0, "centre_eV": -2.59, "lower_mark_eV": -5.4, "upper_mark_eV": -0.4}}, "states_at_the_fermi_level_per_eV_per_atom": 0.57, "mean_states_per_eV_per_atom_in_ranges_from_the_fermi_level": {"−1.5 to 0 eV": 0.51, "−0.3 to 0 eV": 0.47, "0 to 0.3 eV": 0.71, "0 to 1.5 eV": 0.63}, "shares_at_the_fermi_level_percent": {"In 5p": 39, "La 5d": 30, "Rh 4d": 12, "Pd 4d": 7, "In 5s": 3, "La 4f": 3, "the rest": 6}, "states_at_the_fermi_level_per_eV_per_atom_of_its_element": {"La 5d": 0.85, "La 4f": 0.086, "Pd 4d": 0.2, "Rh 4d": 0.34, "In 5s": 0.046, "In 5p": 0.55}}, "ground_state": {"method": "r²SCAN", "program": "our DFT code", "energy_above_hull_meV_per_atom": 58, "magnetic_order": "none"}, "notes_on_the_results": {"notes": ["Within 1.5 eV of the Fermi level the density of states, per eV and atom and averaged over about 0.1 eV, is highest (0.98) at the lower end of that range. Within 1.5 eV of the Fermi level it is lowest (0.42) at −0.90 eV."]}, "run_times": {"this_property": ["Our DFT code, r²SCAN single point with density of states (10 atoms, 256 k-points, 1,372-point k-mesh for the density of states): 27 s on 16 vCPUs (AMD EPYC)."]}}